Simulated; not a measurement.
{"property": "binding of a point defect to a dislocation", "host": "Ir", "host_structure": "fcc", "dislocation": "1/2⟨110⟩ edge dislocation", "burgers_vector": "1/2⟨110⟩, 2.71 Å long", "line": "⟨112⟩", "glide_plane": "{111}", "defect": "interstitial H", "series": ["Interstitials at the 1/2⟨110⟩ edge dislocation in Ir, by defect", "Interstitial H at the dislocations of Ir, by dislocation", "Interstitial H at the 1/2⟨110⟩ edge dislocation in fcc elements, by host"], "definition": "The defect's energy in the perfect crystal less that at its best place found at the core, each over the same cell without it, so that a positive value means attraction. The defect is defined by the atoms added and removed, and may take any shape.", "cell": "A periodic cell of 744 atoms, 9.4 Å long along the line, has two straight dislocations of opposite sign. Each lies 24 Å from the nearest other, and the cell was strained to cancel its mean normal stresses across the line, which leaves shear stresses of up to 1.7 GPa. Like dislocations repeat every 42 Å on a glide plane, which makes a split or spread core narrower than a lone one. One dislocation takes the defect.", "method": "Plane-wave PAW DFT in our DFT code, at 0 K, with no vibrations or spin–orbit coupling. Every run has a cutoff of 330 eV (the middle of its fade, and below the program's default for many elements), with our DFT code's larger frozen core for Ir, and Gaussian smearing of 0.25 eV. PBEsol relaxed the structures, at its own lattice. The values in r²SCAN and RPBE are single points on those, scaled to each one's own volume. Each supercell's energy follows our DFT code's search for lower electronic states, magnetic ones included. The reference is a perfect supercell of 288 atoms with the same length along the line. Forces are under 0.02 eV/Å, with the atoms over 11 Å across the line from the defect held, on a 1×1×2 k-mesh that is shifted by a quarter step. Half-shifted meshes of 2×2×7 and 3×3×7 in the two cells, run from the same moments with no new search, change PBEsol's binding by -0.01 eV, which is added to each method's value. They also decide between places within 0.08 eV.", "search": "At the core the learned potential PET-MAD made 72 relaxations, from unlike hollows and other places and from random leaps. DFT relaxed 4 structures: the lowest of those. The perfect crystal was searched likewise, with 2 in DFT.", "known_errors": "This kind of calculation narrowly missed its check against measurements. r²SCAN gave 9 of 13 bindings within a factor of 1.5 (median error 18%), while H in Al, N in Fe, O in Ta and Ag in Al were 36 to 70% too weak. Differences between like cases had 13 of 16 signs right, but a median error of 53%, where 50% was allowed. That covers only the hosts Al, Fe, Ni, Cu, Ag, Ta and W. In a test with embedded-atom potentials, this cell bound a vacancy 16% more strongly in Al and 26% more strongly in Cu than a cell over twice as wide. In 5 DFT repeats, a line at least half as long again changed the binding by 0.015 eV (3%) on average. In 11 random cases, a search twice as wide and from another seed changed none by over 0.03 eV (3%). On nine bindings in Al, Cu, Mo and W, eight of them in smaller cells, r²SCAN in VASP differed by 0.012 eV (2%) on average, and by at most 0.035 eV (9%). On 27 in Al, Nb and Ta it differed by 0.029 eV (4%) on average, and most for Fe, whose moments differed too: by 0.12 eV (14%) in Ta, and by 0.23 eV in Nb, where our DFT code found no binding. In 58 tests of r²SCAN, PBEsol and RPBE on small cells, these settings gave forces within 0.5% of those at 600 eV with the default cores.", "binding_energy_eV": {"PBEsol": 0.61, "r²SCAN": 0.74, "RPBE": 0.62}, "agreement": "All find attraction. They span 0.13 eV, or 20% of their mean size.", "by_place": {"about": "PBEsol's binding at each unlike place that it relaxed, on the relaxations' mesh, plus the finer meshes' change of the best place's binding. So the other rows can be 0.1 eV off.", "columns": ["x from the core's middle (Å)", "y", "the clean site's volume (% over the crystal's)", "nearest atoms", "binding (eV)"], "rows": [[-3.1, 1.3, 5.3, "3 Ir at 1.78–1.88 Å", 0.61], [-3.4, 1.6, 5.9, "4 Ir at 1.86–1.97 Å", 0.57]]}, "structures_in_PBEsol": {"about": "Of the main states. Atoms are given in Å from the guest, with z along the line, and at the core y normal to {111}. The crystal's nearest neighbours are 2.71 Å apart. An interstitial's clean site is the six nearest atoms of the clean cell. A Löwdin charge depends on its basis, and suits only a comparison of the two places.", "clean_core": {"atoms_unlike_the_crystal's_by_common_neighbour_analysis_in_4.69_ang_of_line": {"hcp": 8, "other": 9}}, "at_the_core": {"ang_from_the_core's_middle": 3.4, "side": "away from the extra half-plane (stretched)", "clean_site's_Voronoi_volume_percent_over_the_crystal's": 5.3, "nearest_atoms": "3 Ir at 1.78–1.88 Å", "host_atoms_that_moved_over_0.3_bonds": 0, "Lowdin_charge_e": -0.12, "moment_added_to_the_cell_muB": 0.0, "atoms": ["H 0.00 0.00 0.00", "Ir 1.59 -0.04 0.78", "Ir -0.28 -0.04 -1.83", "Ir -1.81 -0.01 0.49", "Ir -0.08 2.08 1.30", "Ir -0.94 -2.31 -0.48", "Ir 1.37 2.04 -1.05", "Ir 1.62 -2.29 -0.55", "Ir -1.53 2.20 -1.09", "Ir 0.34 -2.29 1.82", "Ir -0.03 -0.02 3.08", "Ir 2.99 -0.02 -1.61", "Ir -3.14 0.10 -1.89", "Ir -2.23 -2.23 1.90", "Ir 0.35 -2.33 -2.87", "Ir 2.97 2.12 1.34", "Ir -2.95 2.27 1.24", "Ir -0.12 2.09 -3.44"]}, "in_the_perfect_crystal": {"nearest_atoms": "6 Ir at 1.95–1.97 Å", "host_atoms_that_moved_over_0.3_bonds": 0, "Lowdin_charge_e": -0.09, "moment_added_to_the_cell_muB": 0.0, "atoms": ["H 0.00 0.00 0.00", "Ir 1.38 -1.13 0.80", "Ir -0.01 -1.13 -1.60", "Ir 1.38 1.14 -0.80", "Ir -0.01 1.14 1.60", "Ir -1.40 -1.13 0.80", "Ir -1.39 1.14 -0.80", "Ir 2.71 -1.10 -1.57", "Ir -0.01 -1.10 3.14", "Ir -0.01 -3.32 0.00", "Ir 2.71 1.12 1.57", "Ir -0.01 1.12 -3.14", "Ir -2.73 -1.10 -1.57", "Ir -0.01 3.34 0.00", "Ir -2.73 1.12 1.57"]}}, "run_times": ["PBEsol relaxation of the host alone in the dipole's cell, with a search for lower electronic states, in our DFT code (744 atoms): 332 s on one H200.", "a search of a defect's sites and shapes, with the learned potential PET-MAD, 2 runs (288 to 744 atoms): 354 to 579 s each on 16 vCPUs (AMD EPYC, Intel Xeon).", "PBEsol relaxation of the defect in the dipole's cell, with a search for lower electronic states, in our DFT code, 3 runs (745 atoms): 314 to 343 s each on one H200.", "PBEsol relaxation of the defect in the dipole's cell, with a search for lower electronic states, in our DFT code (745 atoms): 353 s on one H100.", "PBEsol single point of the host alone in the dipole's cell, on a finer mesh, in our DFT code (744 atoms): 432 s on one H100.", "PBEsol single point of the defect in the dipole's cell, on a finer mesh, in our DFT code, 2 runs (745 atoms): 275 to 308 s each on one H200.", "r²SCAN single point of the defect in the dipole's cell, with a search for lower electronic states, in our DFT code (745 atoms): 438 s on one H100.", "r²SCAN single point of the host alone in the dipole's cell, with a search for lower electronic states, in our DFT code (744 atoms): 437 s on one H100.", "RPBE single point of the defect in the dipole's cell, with a search for lower electronic states, in our DFT code (745 atoms): 261 s on one H200.", "RPBE single point of the host alone in the dipole's cell, with a search for lower electronic states, in our DFT code (744 atoms): 259 s on one H100.", "PBEsol relaxation of the host alone in the perfect supercell, with a search for lower electronic states, in our DFT code (288 atoms): 1,248 s on 16 vCPUs (AMD EPYC).", "PBEsol relaxation of the defect in the perfect supercell, with a search for lower electronic states, in our DFT code, 2 runs (289 atoms): 2,169 to 2,359 s each on 16 vCPUs (AMD EPYC).", "PBEsol single point of the host alone in the perfect supercell, on a finer mesh, in our DFT code (288 atoms): 49 s on one H200.", "PBEsol single point of the defect in the perfect supercell, on a finer mesh, in our DFT code (289 atoms): 81 s on one H200.", "r²SCAN single point of the defect in the perfect supercell, with a search for lower electronic states, in our DFT code (289 atoms): 2,651 s on 16 vCPUs (AMD EPYC).", "r²SCAN single point of the host alone in the perfect supercell, with a search for lower electronic states, in our DFT code (288 atoms): 2,017 s on 16 vCPUs (AMD EPYC).", "RPBE single point of the defect in the perfect supercell, with a search for lower electronic states, in our DFT code (289 atoms): 1,959 s on 16 vCPUs (AMD EPYC).", "RPBE single point of the host alone in the perfect supercell, with a search for lower electronic states, in our DFT code (288 atoms): 1,355 s on 16 vCPUs (AMD EPYC)."]}